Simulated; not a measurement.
{"reaction": "MoOF4 + Al(CH3)2Cl → MoOClF3 + Al(CH3)2F", "what": "Exchange of ligands in the gas: F on Mo changes places with Cl on the Al of Al(CH3)2Cl.", "about": "One reaction of two uncharged molecules in the gas. The first is a precursor for atomic layer or chemical vapour deposition, a fragment of one or the product of its earlier exchanges, and the other a co-reactant, etchant, by-product or radical that it may meet. Such reactions run where doses overlap, and are only analogues of those on a surface. The reaction was listed by rule, so the same pair may react faster in another way, and its molecules may never have been made. Each is taken as a monomer, though some, such as BH3 and many of Al's, dimerise. Formulas show which atoms are joined, and no multiple bonds.", "method": {"program": "PySCF 2.15.1, in Gaussian basis sets with density fitting. Elements beyond Kr have scalar-relativistic core potentials, and lighter ones no relativity.", "search": "The learned potential OrbMol-v2 searched each molecule's shapes, conformers and spins. It sought the path from random guesses with the bonds half made, and by drawing the free molecules together, and followed each saddle down on both sides. Isomers of one complex are taken to interconvert freely.", "structures": "The lowest few forms of each molecule and the lowest path's saddles were relaxed in ωB97X-D3(BJ), in def2-TZVP with def2-SVP on C and H. So were that path's intermediates, and the reactants' complex and the deepest one where the potential binds them by over 34 kJ/mol, in one whole spin. That functional also gave the harmonic vibrations (by finite differences), the dipoles, the Mayer bond orders and the Hirshfeld charges, whose free atoms are spherical, spin-restricted Hartree–Fock ones. A structure that is marked as repeated is ωB97X-V's instead, as are its vibrations.", "energies": "Single points on those structures in def2-TZVPD, with no counterpoise correction. ωB97M-V is the main method, and each molecule has the spin that is lowest in it. Open shells are unrestricted, and so is a singlet saddle, pair's complex or molecule with a partly filled d shell, where ωB97X-D3(BJ) finds that lower. Those states were tested for stability only in that functional, from which the others start. The d⁰ molecules of Cr, Ru and Os were tested too, unless a doubt says otherwise, but are taken as open shells only where all four functionals prefer that by 8 kJ/mol or more, since exact exchange favours it. Other singlet molecules are restricted and untested. r²SCAN has no exact exchange, and usually puts barriers too low. Spin–orbit coupling is left out, but for the levels of free O, OH and halogen atoms, which are from separate first-order PBE0 runs in our DFT code.", "CCSD(T)": "On restricted Hartree–Fock orbitals with a frozen core, in def2-TZVPP, plus MP2's change on going to def2-QZVPP. It isn't extrapolated to a complete basis. Transition metals' outer s and p shells, and the d shells of Ga to Br and In to I, are correlated in these valence bases with no counterpoise correction, which overbinds their saddles and complexes (by up to 26 kJ/mol, or 39%, in a few tests in MP2).", "thermal_terms": "Ideal gases at 1 bar, of rigid rotors with unscaled harmonic vibrations, each in one conformer. The entropy of modes under about 100 cm⁻¹ is damped by Grimme's formula. All the methods share these terms.", "rates": "Transition-state theory from the free reactants over each saddle, with Eckart's tunnelling. That is in series with their meeting, as hard spheres 5 Å across, and with the products' parting, by detailed balance with such a meeting (or for a single product, with its falling apart at kT/h). They're forward rates, in the limit of high pressure, with any complex in a steady state. An error of 10 kJ/mol changes one eightfold at 300 °C. The shared entropies' error can be tenfold too, and isn't in the spread."}, "known_errors": ["Against measurements on small molecules, ωB97M-V missed three of our five marks. Its reaction enthalpies are off by 7 kJ/mol on average (8%) in 27 cases with no transition metal, which passed, and by 20 (24%) in 14 with one, which missed. Its 16 rates of abstraction are off threefold on average, which passed. Its 12 other rates are off twentyfold, and their changes between like cases by 106%, which missed. The worst are its only two of transition metals: Ti(NMe2)4 with NH3 is ten million times too slow, for no known reason, and Fe(CO)4 with H2, which changes spin, 20,000 times too fast. Its 20 activation energies are off by 7 kJ/mol (42%), which missed. In that order CCSD(T), which lacks that Ti case, is off by 6%, 16%, elevenfold, eightfold and 21%. Four more cases have no calculated rate. Nearly all the rates are of silanes and germanes, and none is of Mo, W, Ru, Rh or Ir, nor of an exchange between centres, a silylation, an addition to an oxo or a transfer of O.", "In 47 random cases with a rate, most of them small, a separate search from other random starts gave one over ten times higher in 1 (2%), by 300,000 times, and over ten times lower in 2.", "DFT refines only the potential's lowest saddle for a stage, unless that fails. "], "molecules": {"MoOF4": {"spin": "singlet", "reacting_bonds": ["Mo–F 1.84 Å, order 0.90"], "charges_e": ["Mo +1.13"], "dipole_D": 0.24, "symmetry_number": 4}, "Al(CH3)2Cl": {"spin": "singlet", "reacting_bonds": ["Al–Cl 2.11 Å, order 1.14"], "charges_e": ["Al +0.58"], "dipole_D": 2.18, "symmetry_number": 2}, "MoOClF3": {"spin": "singlet", "reacting_bonds": ["Mo–Cl 2.26 Å, order 1.08"], "charges_e": ["Mo +1.05"], "dipole_D": 0.51, "symmetry_number": 1}, "Al(CH3)2F": {"spin": "singlet", "reacting_bonds": ["Al–F 1.67 Å, order 1.06"], "charges_e": ["Al +0.65"], "dipole_D": 1.97, "symmetry_number": 2}}, "reaction_enthalpy_at_298_K_kJ_mol": {"ωB97M-V": -1.1, "PW6B95-D3(BJ)": -8.5, "PBE0-D3(BJ)": -4.1, "r²SCAN-D4": -2.7, "CCSD(T)": -10.1, "range": "9.0 kJ/mol, of values near zero", "signs": "too near zero to tell"}, "of_which_zero_point_kJ_mol": -0.5, "reaction_entropy_at_298_K_J_mol_K": 13.8, "ωB97M-V_reaction_free_energy_at_1_bar_kJ_mol": {"100 °C": -6.2, "200 °C": -7.6, "300 °C": -8.9, "400 °C": -10.3}, "paths": [{"whole_spin": "singlet", "tries": 64, "path": "The lowest found. A lower one may exist.", "stages": [{"no_barrier": "On the potential the free reactants can fall together into an intermediate with both the old and the new bonds with no barrier. ωB97X-D3(BJ) single points at 23 places on that approach, from +2 to -117 kJ/mol over those molecules in their lowest spins, show none over 4 kJ/mol, though one between two of them wouldn't show, and that functional and basis tend to bind more than ωB97M-V does."}, {"no_barrier": "On the potential the free products can fall together into an intermediate with both the old and the new bonds with no barrier. ωB97X-D3(BJ) single points at 19 places on that approach, from +2 to -121 kJ/mol over those molecules in their lowest spins, show none over 4 kJ/mol, though one between two of them wouldn't show, and that functional and basis tend to bind more than ωB97M-V does."}]}], "rates": {"no_saddle": "The methods enter only by the reaction's free energy, so their agreement says nothing of the rate's error.", "°C": [100, 200, 300, 400], "log10_rate_constant_cm3_per_molecule_and_s": {"ωB97M-V": [-9.6, -9.6, -9.5, -9.5], "PW6B95-D3(BJ)": [-9.6, -9.5, -9.5, -9.4], "PBE0-D3(BJ)": [-9.6, -9.5, -9.5, -9.5], "r²SCAN-D4": [-9.6, -9.5, -9.5, -9.5], "CCSD(T)": [-9.6, -9.5, -9.5, -9.4], "range": [0.0, 0.1, 0.0, 0.1]}, "ωB97M-V_log10_chance_per_collision": [-0.1, -0.1, -0.1, -0.1], "ωB97M-V_limited_at_300_°C_by": "the reactants' meeting, so this is only a ceiling, and the need to line up can make the real rate far lower"}, "run_times": ["search over shapes, conformers and spins, with the learned potential OrbMol-v2, 4 runs (6 to 10 atoms): 16 to 28 s each on 4 vCPUs (AMD EPYC, Intel Xeon).", "ωB97X-D3(BJ) relaxations and vibrations, and single points in four functionals, in PySCF, 2 runs (6 atoms): 175 to 208 s each on 8 vCPUs (AMD EPYC).", "ωB97X-D3(BJ) relaxations and vibrations, and single points in four functionals, in PySCF, 2 runs (10 atoms): 127 to 141 s each on 4 vCPUs (AMD EPYC).", "search for a reaction's path, with the learned potential OrbMol-v2 (16 atoms): 453 s on 16 vCPUs (AMD EPYC).", "ωB97X-D3(BJ) single points along a path, in PySCF, 2 runs (16 atoms): 238 to 1,039 s each on 16 vCPUs (AMD EPYC).", "ωB97X-D3(BJ) relaxation of a complex, its vibrations, and single points in four functionals, in PySCF, 3 runs (16 atoms): 1,472 to 2,052 s each on 16 vCPUs (AMD EPYC).", "ωB97X-V relaxation of a complex, its vibrations, and single points in four functionals, in PySCF, 2 runs (16 atoms): 2,077 to 2,211 s each on 32 vCPUs (Intel Xeon).", "CCSD(T) in a triple-zeta basis, and MP2 in that and a quadruple-zeta one, in PySCF, 4 runs (6 to 10 atoms): 167 to 752 s each on 8 vCPUs (AMD EPYC)."]}